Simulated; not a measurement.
{"solid": "VO3", "about": "A crystal that was calculated as a possible film or rival in conductors' atomic layer deposition. It may be unstable, or no solid at these temperatures. It was relaxed from a database's structure, with no shaking. No other forms were searched, so this needn't be the lowest or the usual one.", "method": "Plane-wave PAW DFT, with no Hubbard U or spin–orbit coupling. rev-vdW-DF2 made the structures, and the other functionals are single points on those. Each energy had a search for lower electronic states, and is extrapolated to no smearing. optB88-vdW is close kin to rev-vdW-DF2, so their agreement shows little, and RPBE has no dispersion, which leaves layered and molecular crystals strained or unbound. Every functional's thermal terms come from rev-vdW-DF2's harmonic phonons (by phonopy), at a fixed volume, with no electronic, magnetic or configurational entropy. Melting, sublimation and other changes of phase are ignored.", "lab_check": "This sort of solid hasn't been checked against measurements here.", "formation_in_eV_an_atom": {"from": "solid V and O₂ as an ideal gas at 1 bar", "static_energy": {"rev-vdW-DF2": -2.068, "r²SCAN+rVV10": -2.155, "optB88-vdW": -2.145, "RPBE": -1.856}, "agreement_on_that": "The methods agree on the sign, and range over 0.30 eV an atom, or 15% of their mean.", "enthalpy_at_298_K": {"rev-vdW-DF2": -2.05, "r²SCAN+rVV10": -2.137, "optB88-vdW": -2.128, "RPBE": -1.838}, "free_energy_at_200_°C": {"rev-vdW-DF2": -1.747, "r²SCAN+rVV10": -1.834, "optB88-vdW": -1.825, "RPBE": -1.535}, "free_energy_at_300_°C": {"rev-vdW-DF2": -1.685, "r²SCAN+rVV10": -1.772, "optB88-vdW": -1.762, "RPBE": -1.473}, "free_energy_at_400_°C": {"rev-vdW-DF2": -1.623, "r²SCAN+rVV10": -1.71, "optB88-vdW": -1.7, "RPBE": -1.411}}, "in_rev-vdW-DF2": {"space_group": "C2/m (12)", "volume_in_Å³_an_atom": 14.33, "shortest_distances_in_Å": {"O–O": 1.214, "O–V": 1.571, "V–V": 3.034}, "structure": {"cell": {"a_Å": 3.602, "b_Å": 6.108, "c_Å": 10.938, "alpha": 94.315, "beta": 90.0, "gamma": 107.15}, "fractional_positions": "V 0.0760 0.1520 0.1459; V 0.9240 0.8480 0.8541; V 0.7853 0.5706 0.1481; V 0.2147 0.4294 0.8519; O 0.6128 0.2255 0.1156; O 0.3872 0.7745 0.8844; O 0.9264 0.8527 0.0894; O 0.0736 0.1473 0.9106; O 0.2476 0.4951 0.1090; O 0.7524 0.5049 0.8910; O 0.0738 0.1476 0.2896; O 0.9262 0.8524 0.7104; O 0.8083 0.6165 0.2915; O 0.1917 0.3835 0.7085; O 0.4499 0.8998 0.4803; O 0.5501 0.1002 0.5197"}, "phonons": {"atoms_in_the_supercell": 80, "highest_in_cm⁻¹_with_no_LO–TO_splitting": 1481, "zero_point_energy_in_eV_an_atom": 0.073, "entropy_at_298_K_in_J/K_a_mole_of_formula_units": 91.0}}, "Kohn–Sham_gap_in_eV_on_the_k-mesh,_which_can_miss_the_band_edges_or_a_crossing": {"rev-vdW-DF2": 0.04, "r²SCAN+rVV10": 0.26, "optB88-vdW": 0.05, "RPBE": 0.06}, "moments_in_μB": {"rev-vdW-DF2": {"largest_on_an_atom": 0.96, "net_a_formula_unit": 0.49}, "r²SCAN+rVV10": {"largest_on_an_atom": 0.99, "net_a_formula_unit": 0.5}, "optB88-vdW": {"largest_on_an_atom": 0.97, "net_a_formula_unit": 0.49}, "RPBE": {"largest_on_an_atom": 0.97, "net_a_formula_unit": 0.5}}, "doubts": ["Only collinear magnetic orders that fit this cell were searched. Without a U these functionals describe such a salt's open d shells poorly.", "Some of these results are doubtful; see the notes after them."], "notes_on_the_results": {"doubts": ["0.4% of its modes are imaginary, down to 42i cm⁻¹, so either this structure would distort or the supercell or its k-mesh is too small. They count as 50 cm⁻¹, which makes its entropy doubtful."]}, "run_times": ["rev-vdW-DF2 relaxation of a crystal (16 atoms): 27 s on 16 vCPUs (AMD EPYC).", "rev-vdW-DF2 single point, with a search for lower electronic states (16 atoms): 54 s on 16 vCPUs (Intel Xeon).", "r²SCAN+rVV10 single point, with a search for lower electronic states (16 atoms): 79 s on 16 vCPUs (Intel Xeon).", "optB88-vdW single point, with a search for lower electronic states (16 atoms): 72 s on 16 vCPUs (Intel Xeon).", "RPBE single point, with a search for lower electronic states (16 atoms): 78 s on 16 vCPUs (Intel Xeon).", "rev-vdW-DF2 forces for phonopy's finite displacements, in the DFT code (80 atoms): 1,719 s on 16 vCPUs (Intel Xeon)."]}